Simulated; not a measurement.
{"material": "P4/nmm HfSiS(001) on F-43m GaAs(100)", "family": "metals on semiconductors and insulators", "design": {"substrate": "GaAs", "film": "HfSiS", "fit": 1}, "method": "One abrupt interface between two stoichiometric slabs in vacuum, at 0 K, with the film strained to the substrate. Indices are on the axes of each space group's standard setting. Each crystal was relaxed beforehand in r²SCAN+rVV10 in VASP. The learned potential PET-MAD ranked its faces and endings, and with D3 chose the arrangement, and but for magnetic metals and some other magnets set the film's thinning and inner displacements and each slab's far face, which DFT holds as they are. r²SCAN+rVV10 in our DFT code (PAW, 480 eV, dipole correction) relaxed up to 6 Å on each side of the interface, and the same atoms of each slab alone, for up to three pairs of endings. The values are those of the pair with the highest work of separation less the cost of its two cuts, which is the potential's less what the bare slabs gain in DFT. Band edges are those of the unstrained bulk crystals in HSE06, plus any spin–orbit shift from r²SCAN in VASP, lined up by the atoms' potentials in each slab's middle, and followed to the interface along any field there.", "check_against_measurements": {"summary": "The barriers were compared with published measurements on 249 pairs, whatever face was measured and with a pair's two barriers related by its measured gap, and were 0.45 eV off for electrons and 0.53 for holes (root mean square), with the largest misses on wide gaps. Their differences between two substrates under one metal beat predicting none, though for electrons only narrowly without the gaps of over 5 eV, but those between two metals on one substrate didn't: they were 0.44 eV off against 0.38, though 70% of those measured at 0.2 eV or more had the right sign. The works were compared with those of 62 pairs, mostly from liquid drops on ceramics or glass and then raised by 28% (the median by which the solid metals' calculated surface energies exceed their liquids' measured surface tensions), and were 0.76 J/m² too high on average, most of all on nitrides, SiC and diamond, and their differences were worse than predicting none (1.04 against 0.54 J/m²). The dipole is unchecked. Where two metals' barriers were calculated to differ by 0.65 eV or more, the measured difference was typically a third of that, so a ranking of metals is the calculation's, and may not hold in real contacts. The 25 electron barriers that were calculated at 0.6 eV or less, with 1.5 eV or more for holes, were 0.5 eV too low on average. About a fifth of the library was added after this comparison: most of its magnets, ordered alloys and semimetals, every crystal of over 24 atoms, and those with Pr, Nd or a noble gas. Eleven electron barriers with those metals, seven of them Cr's, were then 0.77 eV off, or 0.43 without Cr on BN, which was 2.2 eV too low. Three more were stopped unfinished.", "properties": {"electron barrier": {"bar": "missed, with an error in a change of substrate of 0.63 eV, against a bar of 0.40 and 1.31 for predicting no change", "least_change_taken_as_resolved": "0.65 eV"}, "hole barrier": {"bar": "missed, with an error in a change of substrate of 0.80 eV, against a bar of 0.40 and 1.71 for predicting no change", "least_change_taken_as_resolved": "0.8 eV"}}, "failed": {"a barrier's change between two metals on one substrate": "an error of 0.44 eV, against a bar of 0.40 and 0.38 for predicting no change", "work of separation": "an error in a change of 1.04 J/m², against a bar of 0.45 and 0.54 for predicting no change"}}, "known_limit": "Against measurements of liquid metals on crystals with a gap, this method's works of separation did worse than predicting no change. They are those of ideal, clean faces, and can be many times the measured ones, above all on diamond, SiC and nitrides. Our DFT code often warns that a k-mesh, which is shifted off Γ, lacks the crystal's symmetry. For 107 bulk crystals with that warning, the HSE06 gaps were within 0.1 eV of VASP's. Its effect on the slabs is untested.", "warnings": ["GaAs's bare levels, and so the dipole, are those of its partly filled plane, and may be far from a real surface's.", "Nothing tests whether the two crystals would react, or whether this interface could be grown. Other faces, endings or oxygen contents can give very different values."], "caution": "Some of these results are doubtful; see the notes after them.", "substrate": {"formula": "GaAs", "space_group": "F-43m", "lattice_lengths_A": [5.65, 5.65, 5.65], "face": "(100)", "cells_in_the_ending": 2, "outer_planes_before_relaxing": "Ga, As₂ at 1.4 Å, Ga₂ at 2.8 Å", "hse06_gap_eV": 1.31, "r2scan_rvv10_gap_without_spin_orbit_coupling_eV": 1.02, "spin_orbit_coupling_included": true, "bare_ionisation_energy_eV": 4.85, "bare_electron_affinity_eV": 3.55}, "film": {"formula": "HfSiS", "space_group": "P4/nmm", "lattice_lengths_A": [3.515, 3.515, 7.999], "face": "(001)", "cells_in_the_ending": 1, "outer_planes_before_relaxing": "S, Hf at 0.9 Å", "note": "The lattice lengths are the unstrained crystal's, and the bare levels the strained film's.", "bare_work_function_eV": 4.81}, "fit": "5 cells of HfSiS(001) on 4 of GaAs(100), with [2-10] along [01-1], in 63.8 Å² and 124 atoms; the film is strained by +1.7% and +1.7% in the plane and −0.9% along its normal", "values": {"electron_barrier_eV": 1.39, "hole_barrier_eV": -0.09, "work_of_separation_J_per_m2": 0.32, "shortest_distance_across_A": 2.65, "interface_dipole_eV": -0.13}, "standard_errors": {"electron_barrier_eV": 0.2, "hole_barrier_eV": 0.2, "interface_dipole_eV": 0.2}, "definitions": {"electron_barrier_eV": "The substrate's conduction edge less the Fermi level.", "hole_barrier_eV": "The Fermi level less the substrate's valence edge.", "work_of_separation_J_per_m2": "The energy to part the interface into two relaxed slabs, with the film still strained.", "shortest_distance_across_A": "The shortest distance between an atom of the substrate and one of the film.", "interface_dipole_eV": "How far joining raises the film's levels against the substrate's, from where a common vacuum level puts them.", "standard_errors": "Rough allowances for tied endings, a field in a slab, charge in r²SCAN's bands or a semimetal's gap on the k-mesh. They aren't statistical, and leave out the method's own error."}, "search": ["the learned potential PET-MAD, with D3's dispersion, relaxed 32 placings of 2 pairs of endings, and has a work of separation of 0.33 J/m² for this one", "GaAs(100) is made neutral by a partly filled outer plane, and ends, before relaxing and in 2 cells of its face, in Ga, As₂ at 1.4 Å, Ga₂ at 2.8 Å", "HfSiS ends, before relaxing and in one cell of its face, in S, Hf at 0.9 Å"], "other_endings": ["in the same DFT with GaAs ending in As, Ga₂ at 1.4 Å, As₂ at 2.8 Å, which ranks 0.26 J/m² behind: electron barrier 0.85 eV, hole barrier 0.46 eV, dipole −0.71 eV and work of separation 0.44 J/m² (its joined cell's furthest atom, of As, moved 0.86 Å; less sure, for a field in a slab and states deep in a bare slab's gap)"], "bonding": "shortest distance across 2.65 Å (S–Ga, the film's atom first); contacts within 1.17 times their covalent radii and 0.7 Å of both atoms' shortest: S–Ga 3.1 per nm² at 2.65 Å", "structure": {"cell_A": [[0.0, 7.99, 0.0], [-7.99, 0.0, 0.0], [0.0, 0.0, 50.4]], "symbols": "Ga As As Ga Ga As As Ga Ga As As Ga Ga As As Ga Ga As As Ga Ga As As Ga Ga As As Ga Ga As As Ga Ga As As Ga Ga As As Ga Ga As As Ga Ga As As Ga Ga As As Ga Ga As As Ga Ga As As Ga Ga As As Ga S Hf Si Si Hf S S Hf Si Si Hf S S Hf Si Si Hf S S Hf Si Si Hf S S Hf Si Si Hf S S Hf Si Si Hf S S Hf Si Si Hf S S Hf Si Si Hf S S Hf Si Si Hf S S Hf Si Si Hf S", "substrate_atoms": 64, "positions_from_the_learned_potential_A": [[-7.99, 7.99, 6.67], [-0.0, 5.7, 6.76], [-0.01, 2.29, 6.76], [-2.0, 5.99, 8.27], [-2.0, 2.0, 8.27], [-2.0, 3.99, 9.72], [-5.99, 3.99, 9.72], [-3.99, 3.99, 11.13], [-0.0, 3.99, 11.13], [-0.0, 5.99, 12.54], [-0.0, 2.0, 12.54], [-2.0, 5.99, 13.95], [-2.0, 2.0, 13.95], [-2.0, 3.99, 15.36], [-5.99, 3.99, 15.36], [-7.99, 0.0, 16.78], [-7.99, 3.99, 16.78], [-0.0, 5.99, 18.19], [-0.0, 2.0, 18.19], [-2.0, 5.99, 19.6], [-2.0, 2.0, 19.6], [-2.0, 3.99, 21.01], [-5.99, 3.99, 21.01], [-0.01, 7.98, 22.44], [-0.0, 4.01, 22.43], [-0.02, 5.99, 23.87], [-0.02, 2.0, 23.8], [-5.99, 2.0, 25.18], [-2.0, 2.0, 25.28], [-2.37, 3.97, 26.79], [-5.79, 3.95, 26.69], [-0.09, 3.74, 27.29], [-3.99, 3.99, 6.67], [-4.0, 1.71, 6.76], [-4.0, 6.28, 6.76], [-6.0, 2.0, 8.27], [-6.0, 5.99, 8.27], [-6.0, 7.99, 9.72], [-2.0, 7.99, 9.72], [-7.99, 0.0, 11.13], [-3.99, 0.0, 11.13], [-3.99, 2.0, 12.54], [-3.99, 5.99, 12.54], [-5.99, 2.0, 13.95], [-5.99, 5.99, 13.95], [-5.99, 0.0, 15.36], [-2.0, 0.0, 15.36], [-3.99, 3.99, 16.78], [-3.99, 0.0, 16.78], [-3.99, 2.0, 18.19], [-3.99, 5.99, 18.19], [-5.99, 2.0, 19.6], [-5.99, 5.99, 19.6], [-5.99, 0.0, 21.01], [-2.0, 0.0, 21.01], [-3.98, 4.01, 22.44], [-3.99, 7.98, 22.43], [-3.97, 1.99, 23.8], [-3.98, 6.0, 23.87], [-2.0, 6.0, 25.35], [-5.99, 5.99, 25.28], [-6.2, 0.05, 26.68], [-1.63, 0.03, 26.79], [-3.92, 0.26, 27.3], [-6.0, 2.0, 43.73], [-5.2, 4.4, 42.78], [-6.8, 3.6, 40.67], [-4.4, 2.8, 40.67], [-6.0, 2.0, 38.55], [-5.2, 4.4, 37.68], [-6.0, 2.0, 35.77], [-5.2, 4.4, 34.9], [-6.8, 3.6, 32.79], [-4.39, 2.8, 32.77], [-6.0, 2.01, 30.7], [-5.18, 4.43, 29.8], [-2.8, 3.6, 43.73], [-2.0, 6.0, 42.78], [-3.6, 5.2, 40.67], [-1.2, 4.4, 40.67], [-2.8, 3.6, 38.55], [-2.0, 6.0, 37.68], [-2.8, 3.6, 35.77], [-2.0, 6.0, 34.9], [-3.6, 5.2, 32.8], [-1.21, 4.4, 32.78], [-2.82, 3.65, 30.65], [-2.0, 6.0, 29.74], [-4.4, 6.8, 43.73], [-3.6, 1.21, 42.78], [-5.2, 0.4, 40.67], [-2.8, 7.6, 40.67], [-4.4, 6.8, 38.55], [-3.6, 1.2, 37.68], [-4.4, 6.8, 35.77], [-3.6, 1.21, 34.9], [-5.2, 0.41, 32.79], [-2.8, 7.6, 32.78], [-4.42, 6.77, 30.72], [-3.68, 1.17, 29.65], [-1.2, 0.41, 43.73], [-0.4, 2.8, 42.78], [-2.0, 2.0, 40.67], [-7.6, 1.21, 40.67], [-1.2, 0.4, 38.55], [-0.4, 2.8, 37.68], [-1.2, 0.41, 35.77], [-0.4, 2.8, 34.9], [-2.0, 2.01, 32.74], [-7.6, 1.21, 32.77], [-1.19, 0.36, 30.65], [-0.33, 2.84, 29.66], [-7.6, 5.2, 43.73], [-6.8, 7.6, 42.78], [-0.41, 6.8, 40.67], [-6.0, 6.0, 40.67], [-7.59, 5.2, 38.55], [-6.8, 7.6, 37.68], [-7.6, 5.2, 35.77], [-6.8, 7.6, 34.9], [-0.41, 6.8, 32.8], [-6.0, 6.0, 32.81], [-7.58, 5.23, 30.72], [-6.81, 7.57, 29.8]], "relaxed_positions_A": [[-7.99, 7.99, 6.67], [-0.0, 5.7, 6.76], [-0.01, 2.29, 6.76], [-2.0, 5.99, 8.27], [-2.0, 2.0, 8.27], [-2.0, 3.99, 9.72], [-5.99, 3.99, 9.72], [-3.99, 3.99, 11.13], [0.0, 3.99, 11.13], [0.0, 5.99, 12.54], [0.0, 2.0, 12.54], [-2.0, 5.99, 13.95], [-2.0, 2.0, 13.95], [-2.0, 3.99, 15.36], [-5.99, 3.99, 15.36], [-7.99, 0.0, 16.78], [-7.99, 3.99, 16.78], [0.0, 5.99, 18.19], [0.0, 2.0, 18.19], [-2.0, 5.99, 19.6], [-2.0, 2.0, 19.6], [-2.0, 3.99, 21.01], [-5.99, 3.99, 21.01], [-0.01, 7.96, 22.44], [-0.0, 4.01, 22.42], [-0.02, 5.97, 23.87], [-0.03, 2.0, 23.8], [-5.99, 2.0, 25.17], [-2.0, 2.0, 25.27], [-2.37, 3.96, 26.8], [-5.76, 3.94, 26.69], [-0.07, 3.75, 27.23], [-3.99, 3.99, 6.67], [-4.0, 1.71, 6.76], [-4.0, 6.28, 6.76], [-6.0, 2.0, 8.27], [-6.0, 5.99, 8.27], [-6.0, 7.99, 9.72], [-2.0, 7.99, 9.72], [-7.99, 0.0, 11.13], [-3.99, 0.0, 11.13], [-3.99, 2.0, 12.54], [-3.99, 5.99, 12.54], [-5.99, 2.0, 13.95], [-5.99, 5.99, 13.95], [-5.99, 0.0, 15.36], [-2.0, 0.0, 15.36], [-3.99, 3.99, 16.78], [-3.99, 0.0, 16.78], [-3.99, 2.0, 18.19], [-3.99, 5.99, 18.19], [-5.99, 2.0, 19.6], [-5.99, 5.99, 19.6], [-5.99, 0.0, 21.01], [-2.0, 0.0, 21.01], [-3.98, 4.02, 22.44], [-3.99, 7.98, 22.42], [-3.97, 2.0, 23.8], [-3.98, 6.01, 23.87], [-2.0, 5.99, 25.35], [-5.99, 5.99, 25.28], [-6.22, 0.05, 26.69], [-1.63, 0.04, 26.8], [-3.93, 0.25, 27.23], [-6.0, 2.0, 43.82], [-5.2, 4.4, 42.86], [-6.8, 3.6, 40.75], [-4.4, 2.8, 40.75], [-6.0, 2.0, 38.64], [-5.2, 4.4, 37.77], [-6.0, 2.0, 35.85], [-5.2, 4.4, 34.98], [-6.79, 3.6, 32.85], [-4.39, 2.8, 32.83], [-6.0, 2.0, 30.75], [-5.18, 4.44, 29.83], [-2.8, 3.6, 43.82], [-2.0, 6.0, 42.86], [-3.6, 5.2, 40.75], [-1.21, 4.4, 40.75], [-2.8, 3.6, 38.64], [-2.0, 6.0, 37.77], [-2.8, 3.6, 35.85], [-2.0, 6.0, 34.98], [-3.59, 5.2, 32.85], [-1.2, 4.39, 32.84], [-2.81, 3.64, 30.7], [-2.0, 6.0, 29.77], [-4.4, 6.8, 43.82], [-3.6, 1.21, 42.86], [-5.2, 0.41, 40.75], [-2.8, 7.6, 40.75], [-4.4, 6.8, 38.64], [-3.6, 1.2, 37.77], [-4.4, 6.8, 35.85], [-3.6, 1.21, 34.98], [-5.2, 0.41, 32.85], [-2.8, 7.61, 32.84], [-4.41, 6.77, 30.77], [-3.67, 1.18, 29.7], [-1.2, 0.41, 43.82], [-0.4, 2.8, 42.86], [-2.0, 2.0, 40.75], [-7.6, 1.21, 40.75], [-1.2, 0.4, 38.64], [-0.4, 2.8, 37.77], [-1.2, 0.41, 35.85], [-0.4, 2.8, 34.98], [-2.0, 2.0, 32.81], [-7.6, 1.21, 32.83], [-1.19, 0.37, 30.7], [-0.33, 2.83, 29.7], [-7.6, 5.2, 43.82], [-6.8, 7.6, 42.86], [-0.41, 6.8, 40.75], [-6.0, 6.0, 40.75], [-7.6, 5.2, 38.64], [-6.8, 7.6, 37.77], [-7.6, 5.2, 35.85], [-6.8, 7.6, 34.98], [-0.41, 6.8, 32.85], [-6.0, 6.0, 32.86], [-7.59, 5.23, 30.77], [-6.82, 7.57, 29.83]], "largest_force_eV_per_A": 0.012}, "notes_on_the_results": {"warnings": ["The Fermi level has reached r²SCAN's own valence band, whose carriers hold it back, so the barriers are less sure. The edges are read just behind the relaxed atoms.", "A negative barrier's size isn't reliable, since the edges were corrected after the charge had settled, and the k-mesh misses the band's extremum. It means that there is little or no barrier, and that the other is about the gap.", "HfSiS has few states at its Fermi level, which its faces, strain or doping can therefore move, and it's calculated without spin–orbit coupling."]}, "run_times": ["structure search with the learned potential PET-MAD and D3 (124 atoms): 189 s on 16 vCPUs (AMD EPYC).", "r²SCAN+rVV10 potentials and edges of a bulk crystal in our DFT code (2 atoms): 9 s on 16 vCPUs (Intel Xeon).", "HSE06 band edges of a bulk crystal in our DFT code (2 atoms): 11 s on 16 vCPUs (Intel Xeon).", "r²SCAN+rVV10 relaxation of a slab in our DFT code, 5 runs (60 to 124 atoms): 36 to 406 s each on 16 vCPUs (AMD EPYC, Intel Xeon).", "r²SCAN+rVV10 single point of a slab in our DFT code, 3 runs (64 to 124 atoms): 137 to 750 s each on 60 vCPUs (AMD EPYC).", "r²SCAN+rVV10 single point of a slab in our DFT code, 2 runs (60 to 64 atoms): 130 to 462 s each on 16 vCPUs (Intel Xeon)."]}